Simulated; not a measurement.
{"formula": "RaSrInSbO6", "space_group": "F-43m", "property": "effective masses", "method": {"name": "r²SCAN without spin–orbit coupling or phonons, as the bare bands' conductivity masses, averaged over each edge's carriers at 300 K", "program": "The DFT code and BoltzTraP2 26.3.1", "known_error": "In our tests against HSE06 with spin–orbit coupling, r²SCAN's mean masses were 8% off for the electrons of 12 semiconductors and 13% off for the holes of nine, which were mostly too light."}, "notes": ["The distance to the next band is the least at one k-point, among the states within 0.1 eV of the edge.", "The remaining notes are on the crystal's structure and ground state.", "Nearly all the compounds of Ra from which the hull is built are copies of like elements' compounds, so a missing competing phase is likelier than usual.", "The gap of an oxide of Zn, Cd, In or tetravalent Sn in r²SCAN is often half the real one."], "structure": {"cell": {"a": 8.275}, "sites": [["Ra", "4a", 0, 0, 0], ["Sr", "4b", 0.5, 0.5, 0.5], ["In", "4c", 0.25, 0.25, 0.25], ["Sb", "4d", 0.75, 0.75, 0.75], ["O", "24g", 0.5098, 0.25, 0.25]], "relaxed_in": "r²SCAN", "starting_structure": "a guess, made by putting other elements into another crystal's structure, with its cell estimated from like compounds, by learned potentials and a fit to DFT's volumes"}, "values": {"electron_mass_mₑ": 0.21, "electron_density_of_states_mass_mₑ": 0.21, "effective_density_of_conduction_states_at_300_K_per_cm3": 2.4e+18, "conduction_bottom_at": "Γ", "distance_to_the_next_conduction_band_eV": 4.18, "hole_mass_mₑ": 2.1, "hole_density_of_states_mass_mₑ": 7.1, "effective_density_of_valence_states_at_300_K_per_cm3": 4.7e+20, "valence_top_at": "Γ", "distance_to_the_next_valence_band_eV": 0.0}, "ground_state": {"method": "r²SCAN", "program": "dft", "energy_above_hull_meV_per_atom": 32, "magnetic_order": "none"}, "notes_on_the_results": {"notes": ["Three bands meet at the valence top, to within 5 meV."]}, "run_times": {"this_property": ["r²SCAN single point with band energies, 4 runs (10 atoms, 4×4×4 k-mesh): from 13 s (bands at 20 k-points) to 19 s (bands at 109 k-points) on 4 vCPUs, summing to 64 s.", "r²SCAN single point with band energies, 2 runs (10 atoms, 4×4×4 k-mesh, bands at 320 k-points): 15 to 16 s each on 16 vCPUs.", "BoltzTraP2, band interpolation and Boltzmann transport (10 atoms, 7 bands, 240 irreducible k-points): 13 s on 4 vCPUs (AMD EPYC).", "Together these used 13 vCPU-minutes."]}}